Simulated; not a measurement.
{"series": "Wet etching by F⁻, with 1 further water molecule: Si–NH₂, with NH₂ or OH on the centre", "what_changes": "the number of OH groups on the centre", "about": "These values are gathered from the members' own records, and the series may have further members that aren't given here. A pair of members is compared in the methods that have both. The methods disagree on it if two put it in opposite orders, each by more than any stated margin, and it's otherwise too close to tell if one is within that margin. Signs are counted likewise. A percentage is null where the mean size is within the margin. Agreement between methods doesn't show that they're right.", "quantities": [{"quantity": "the free-energy barrier at 25 °C, in kJ/mol, as the largest rise from the separate reactants, their complex or an intermediate", "methods_and_checks": ["Each cluster is a free molecule, whose name gives the bond that breaks after a dash, or as atoms 1 and 2 of its SMILES, and one step's rate isn't a film's etch rate. The functionals' values are def2-TZVPD single points by PySCF 2.15.1, in SMD water unless another continuum is named, on B3LYP-D4's structures, which a learned potential proposed, and with B3LYP-D4's vibrations. Any CCSD(T) is Psi4 1.11's DLPNO, with MP2's correction to the basis limit and ωB97M-V's solvation. The separate reactants are the cluster alone, and the etchant with its waters, each at 1 mol/L but for water, which is pure. Every method's barrier is along the path whose top is the lowest found by ωB97M-V, though it may start from a minimum beside that path, and every method's highest free energy is on that same path, which needn't be the lowest by the other methods. These calculations missed their check against measurements. ωB97M-V's barriers are 13 kJ/mol (17%) off on average for molecules in water, and order 49 of 53 clearly different pairs rightly, but its differences are about as far off as the measured ones are large. Against films' etch rates it's 27 kJ/mol (30%) off for Si, Ge and their compounds, and 44 (54%) too low for metals' oxides. It orders only 24 of 35 clear pairs of films rightly, and wrongly makes nitride faster than silica in dilute HF, and Ge slower than Si in H₂O₂.", "The continuum alone hydrates a small ion too weakly, so with few waters the separate reactants lie too high, by tens of kJ/mol where there are none, and the levels above them are too low. The barrier can still be much higher, with so little water to carry a proton or hydrate the group that leaves."], "members": [{"member": "Si(NH₂)₃–NH₂", "note": "Associative.", "ωB97M-V": 54.5, "PBE0-D3(BJ)": 64.4, "r²SCAN-D4": 54.2, "LC-ωPBE-D3(BJ)": 69.7, "CCSD(T)": 54.7, "ωB97M-V in C-PCM": 71.1}, {"member": "Si(OH)₃–NH₂", "note": "Associative.", "ωB97M-V": 24.7, "PBE0-D3(BJ)": 27.7, "r²SCAN-D4": 23.9, "LC-ωPBE-D3(BJ)": 25.1, "CCSD(T)": 23.3, "ωB97M-V in C-PCM": 31.6}], "agreement": {"margin": 4.0, "all methods": {"on_each_member's_sign": {"agree": 2, "disagree": 0}, "on_each_pair's_order": {"agree": 1, "disagree": 0}}, "PBE0-D3(BJ) against ωB97M-V": {"on_each_member's_sign": {"agree": 2, "disagree": 0}, "on_each_pair's_order": {"agree": 1, "disagree": 0}, "mean_difference": 6.45, "mean_absolute_difference_as_percent_of_the_mean_size": 16.3, "mean_absolute_difference_in_changes_between_members_as_percent_of_their_mean_size": 23.2}, "r²SCAN-D4 against ωB97M-V": {"on_each_member's_sign": {"agree": 2, "disagree": 0}, "on_each_pair's_order": {"agree": 1, "disagree": 0}, "mean_difference": -0.55, "mean_absolute_difference_as_percent_of_the_mean_size": 1.4, "mean_absolute_difference_in_changes_between_members_as_percent_of_their_mean_size": 1.7}, "LC-ωPBE-D3(BJ) against ωB97M-V": {"on_each_member's_sign": {"agree": 2, "disagree": 0}, "on_each_pair's_order": {"agree": 1, "disagree": 0}, "mean_difference": 7.8, "mean_absolute_difference_as_percent_of_the_mean_size": 19.7, "mean_absolute_difference_in_changes_between_members_as_percent_of_their_mean_size": 49.7}, "CCSD(T) against ωB97M-V": {"on_each_member's_sign": {"agree": 2, "disagree": 0}, "on_each_pair's_order": {"agree": 1, "disagree": 0}, "mean_difference": -0.6, "mean_absolute_difference_as_percent_of_the_mean_size": 2.0, "mean_absolute_difference_in_changes_between_members_as_percent_of_their_mean_size": 5.4}, "ωB97M-V in C-PCM against ωB97M-V": {"on_each_member's_sign": {"agree": 2, "disagree": 0}, "on_each_pair's_order": {"agree": 1, "disagree": 0}, "mean_difference": 11.7, "mean_absolute_difference_as_percent_of_the_mean_size": 29.7, "mean_absolute_difference_in_changes_between_members_as_percent_of_their_mean_size": 32.6}}}, {"quantity": "the path's highest free energy above the separate reactants at 25 °C, in kJ/mol", "methods_and_checks": ["Each cluster is a free molecule, whose name gives the bond that breaks after a dash, or as atoms 1 and 2 of its SMILES, and one step's rate isn't a film's etch rate. The functionals' values are def2-TZVPD single points by PySCF 2.15.1, in SMD water unless another continuum is named, on B3LYP-D4's structures, which a learned potential proposed, and with B3LYP-D4's vibrations. Any CCSD(T) is Psi4 1.11's DLPNO, with MP2's correction to the basis limit and ωB97M-V's solvation. The separate reactants are the cluster alone, and the etchant with its waters, each at 1 mol/L but for water, which is pure. Every method's barrier is along the path whose top is the lowest found by ωB97M-V, though it may start from a minimum beside that path, and every method's highest free energy is on that same path, which needn't be the lowest by the other methods. These calculations missed their check against measurements. ωB97M-V's barriers are 13 kJ/mol (17%) off on average for molecules in water, and order 49 of 53 clearly different pairs rightly, but its differences are about as far off as the measured ones are large. Against films' etch rates it's 27 kJ/mol (30%) off for Si, Ge and their compounds, and 44 (54%) too low for metals' oxides. It orders only 24 of 35 clear pairs of films rightly, and wrongly makes nitride faster than silica in dilute HF, and Ge slower than Si in H₂O₂.", "The continuum alone hydrates a small ion too weakly, so with few waters the separate reactants lie too high, by tens of kJ/mol where there are none, and the levels above them are too low. The barrier can still be much higher, with so little water to carry a proton or hydrate the group that leaves."], "members": [{"member": "Si(NH₂)₃–NH₂", "ωB97M-V": 54.5, "PBE0-D3(BJ)": 64.4, "r²SCAN-D4": 54.2, "LC-ωPBE-D3(BJ)": 69.7, "CCSD(T)": 54.7, "ωB97M-V in C-PCM": 71.1}, {"member": "Si(OH)₃–NH₂", "ωB97M-V": 15.3, "PBE0-D3(BJ)": 14.6, "r²SCAN-D4": 6.2, "LC-ωPBE-D3(BJ)": 19.6, "CCSD(T)": 13.4, "ωB97M-V in C-PCM": 19.3}], "agreement": {"margin": 4.0, "all methods": {"on_each_member's_sign": {"agree": 2, "disagree": 0}, "on_each_pair's_order": {"agree": 1, "disagree": 0}}, "PBE0-D3(BJ) against ωB97M-V": {"on_each_member's_sign": {"agree": 2, "disagree": 0}, "on_each_pair's_order": {"agree": 1, "disagree": 0}, "mean_difference": 4.6, "mean_absolute_difference_as_percent_of_the_mean_size": 15.2, "mean_absolute_difference_in_changes_between_members_as_percent_of_their_mean_size": 27.0}, "r²SCAN-D4 against ωB97M-V": {"on_each_member's_sign": {"agree": 2, "disagree": 0}, "on_each_pair's_order": {"agree": 1, "disagree": 0}, "mean_difference": -4.7, "mean_absolute_difference_as_percent_of_the_mean_size": 13.5, "mean_absolute_difference_in_changes_between_members_as_percent_of_their_mean_size": 22.4}, "LC-ωPBE-D3(BJ) against ωB97M-V": {"on_each_member's_sign": {"agree": 2, "disagree": 0}, "on_each_pair's_order": {"agree": 1, "disagree": 0}, "mean_difference": 9.75, "mean_absolute_difference_as_percent_of_the_mean_size": 27.9, "mean_absolute_difference_in_changes_between_members_as_percent_of_their_mean_size": 27.8}, "CCSD(T) against ωB97M-V": {"on_each_member's_sign": {"agree": 2, "disagree": 0}, "on_each_pair's_order": {"agree": 1, "disagree": 0}, "mean_difference": -0.85, "mean_absolute_difference_as_percent_of_the_mean_size": 3.0, "mean_absolute_difference_in_changes_between_members_as_percent_of_their_mean_size": 5.4}, "ωB97M-V in C-PCM against ωB97M-V": {"on_each_member's_sign": {"agree": 2, "disagree": 0}, "on_each_pair's_order": {"agree": 1, "disagree": 0}, "mean_difference": 10.3, "mean_absolute_difference_as_percent_of_the_mean_size": 29.5, "mean_absolute_difference_in_changes_between_members_as_percent_of_their_mean_size": 32.1}}}]}